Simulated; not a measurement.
{"series": "A free film of a compound in the phase polar orthorhombic (Pca2₁) with (111) faces, 5 layers of cations thick, at its crystal's own lattice, with 4 × (H2O taken up) on each face of the cell, with 1 × (H⁺ taken off on the polarisation's positive face and H⁺ added on its negative one) in the cell", "what_changes": "the compound", "about": "These values are gathered from the members' own records, and the series may have further members that aren't given here. A pair of members is compared in the methods that have both. The methods disagree on it if two put it in opposite orders, each by more than any stated margin, and it's otherwise too close to tell if one is within that margin. Signs are counted likewise. A percentage is null where the mean size is within the margin. Agreement between methods doesn't show that they're right.", "quantities": [{"quantity": "the mean surface energy of its two faces, against free H2O at 0 K, in J/m²", "methods_and_checks": ["Single points, in VASP unless another code is named, on r²SCAN+rVV10 structures that the learned potential PET-MAD searched, at 0 K with static nuclei. One-shot HSE06 is HSE06's energy and levels on r²SCAN+rVV10's orbitals, without self-consistency. It hasn't been checked against measurements. A search with twice the effort, from another seed, found a lower form, by over 0.02 J/m², in 3 of 34 films with an ending or moved ions that keep their phase. The largest gain was 0.09 J/m², or 8% of their mean surface energy. The records give the forms so found, but a film with no such start may have missed as much."], "members": [{"member": "HfO2", "note": "The first empty level of the film lies so near the vacuum's that it may be a state of the vacuum. Some of its molecules are on no cation, and its levels depend on how those are turned, so they aren't compared.", "r²SCAN+rVV10": -0.294, "r²SCAN": -0.331, "PBEsol": -0.414, "LDA": -0.746, "one-shot HSE06": -0.199}, {"member": "ZrO2", "note": "Some of its molecules are on no cation, and its levels depend on how those are turned, so they aren't compared.", "r²SCAN+rVV10": -0.319, "r²SCAN": -0.338, "PBEsol": -0.399, "LDA": -0.732, "one-shot HSE06": -0.181}, {"member": "Hf0.5Zr0.5O2", "note": "Some of its molecules are on no cation, and its levels depend on how those are turned, so they aren't compared.", "r²SCAN+rVV10": -0.307, "r²SCAN": -0.329, "PBEsol": -0.399, "LDA": -0.74, "one-shot HSE06": -0.171}], "agreement": {"margin": 0.02, "all methods": {"on_each_member's_sign": {"agree": 3, "disagree": 0}, "on_each_pair's_order": {"agree": 0, "disagree": 0, "too_close_to_tell": 3}}, "r²SCAN against r²SCAN+rVV10": {"on_each_member's_sign": {"agree": 3, "disagree": 0}, "on_each_pair's_order": {"agree": 0, "disagree": 0, "too_close_to_tell": 3}, "mean_difference": -0.026, "mean_absolute_difference_as_percent_of_the_mean_size": 8.5, "mean_absolute_difference_in_changes_between_members_as_percent_of_their_mean_size": null}, "PBEsol against r²SCAN+rVV10": {"on_each_member's_sign": {"agree": 3, "disagree": 0}, "on_each_pair's_order": {"agree": 0, "disagree": 0, "too_close_to_tell": 3}, "mean_difference": -0.0973, "mean_absolute_difference_as_percent_of_the_mean_size": 31.7, "mean_absolute_difference_in_changes_between_members_as_percent_of_their_mean_size": null}, "LDA against r²SCAN+rVV10": {"on_each_member's_sign": {"agree": 3, "disagree": 0}, "on_each_pair's_order": {"agree": 0, "disagree": 0, "too_close_to_tell": 3}, "mean_difference": -0.433, "mean_absolute_difference_as_percent_of_the_mean_size": 141.1, "mean_absolute_difference_in_changes_between_members_as_percent_of_their_mean_size": null}, "one-shot HSE06 against r²SCAN+rVV10": {"on_each_member's_sign": {"agree": 3, "disagree": 0}, "on_each_pair's_order": {"agree": 0, "disagree": 0, "too_close_to_tell": 3}, "mean_difference": 0.123, "mean_absolute_difference_as_percent_of_the_mean_size": 40.1, "mean_absolute_difference_in_changes_between_members_as_percent_of_their_mean_size": null}}}, {"quantity": "the film's energy over the compound's usual crystal, against free H2O at 0 K, in meV per cation", "methods_and_checks": ["Single points, in VASP unless another code is named, on r²SCAN+rVV10 structures that the learned potential PET-MAD searched, at 0 K with static nuclei. One-shot HSE06 is HSE06's energy and levels on r²SCAN+rVV10's orbitals, without self-consistency. It hasn't been checked against measurements. A search with twice the effort, from another seed, found a lower form, by over 0.02 J/m², in 3 of 34 films with an ending or moved ions that keep their phase. The largest gain was 0.09 J/m², or 8% of their mean surface energy. The records give the forms so found, but a film with no such start may have missed as much."], "members": [{"member": "HfO2", "note": "The first empty level of the film lies so near the vacuum's that it may be a state of the vacuum. Some of its molecules are on no cation, and its levels depend on how those are turned, so they aren't compared.", "r²SCAN+rVV10": -37.7, "r²SCAN": -31.2, "PBEsol": -56.0, "LDA": -160.4, "one-shot HSE06": 16.0}, {"member": "ZrO2", "note": "Some of its molecules are on no cation, and its levels depend on how those are turned, so they aren't compared.", "r²SCAN+rVV10": -56.4, "r²SCAN": -46.6, "PBEsol": -61.6, "LDA": -169.0, "one-shot HSE06": 10.8}, {"member": "Hf0.5Zr0.5O2", "note": "Some of its molecules are on no cation, and its levels depend on how those are turned, so they aren't compared.", "r²SCAN+rVV10": -48.3, "r²SCAN": -38.5, "PBEsol": -57.7, "LDA": -166.2, "one-shot HSE06": 17.7}], "agreement": {"margin": 3.0, "all methods": {"on_each_member's_sign": {"agree": 0, "disagree": 3}, "on_each_pair's_order": {"agree": 1, "disagree": 0, "too_close_to_tell": 2}}, "r²SCAN against r²SCAN+rVV10": {"on_each_member's_sign": {"agree": 3, "disagree": 0}, "on_each_pair's_order": {"agree": 3, "disagree": 0}, "mean_difference": 8.7, "mean_absolute_difference_as_percent_of_the_mean_size": 18.3, "mean_absolute_difference_in_changes_between_members_as_percent_of_their_mean_size": 17.6}, "PBEsol against r²SCAN+rVV10": {"on_each_member's_sign": {"agree": 3, "disagree": 0}, "on_each_pair's_order": {"agree": 2, "disagree": 0, "too_close_to_tell": 1}, "mean_difference": -11.0, "mean_absolute_difference_as_percent_of_the_mean_size": 23.1, "mean_absolute_difference_in_changes_between_members_as_percent_of_their_mean_size": 70.1}, "LDA against r²SCAN+rVV10": {"on_each_member's_sign": {"agree": 3, "disagree": 0}, "on_each_pair's_order": {"agree": 2, "disagree": 0, "too_close_to_tell": 1}, "mean_difference": -118.0, "mean_absolute_difference_as_percent_of_the_mean_size": 248.0, "mean_absolute_difference_in_changes_between_members_as_percent_of_their_mean_size": 54.0}, "one-shot HSE06 against r²SCAN+rVV10": {"on_each_member's_sign": {"agree": 0, "disagree": 3}, "on_each_pair's_order": {"agree": 2, "disagree": 0, "too_close_to_tell": 1}, "mean_difference": 62.3, "mean_absolute_difference_as_percent_of_the_mean_size": 131.2, "mean_absolute_difference_in_changes_between_members_as_percent_of_their_mean_size": 72.2}}}, {"quantity": "the energy of the change from the bare film, against free H2O at 0 K, in eV for the whole cell", "methods_and_checks": ["Single points, in VASP unless another code is named, on r²SCAN+rVV10 structures that the learned potential PET-MAD searched, at 0 K with static nuclei. One-shot HSE06 is HSE06's energy and levels on r²SCAN+rVV10's orbitals, without self-consistency. It hasn't been checked against measurements. A search with twice the effort, from another seed, found a lower form, by over 0.02 J/m², in 3 of 34 films with an ending or moved ions that keep their phase. The largest gain was 0.09 J/m², or 8% of their mean surface energy. The records give the forms so found, but a film with no such start may have missed as much."], "members": [{"member": "HfO2", "note": "The first empty level of the film lies so near the vacuum's that it may be a state of the vacuum. Some of its molecules are on no cation, and its levels depend on how those are turned, so they aren't compared.", "r²SCAN+rVV10": -11.535, "r²SCAN": -10.278, "PBEsol": -10.294, "LDA": -13.537, "one-shot HSE06": -8.724}, {"member": "ZrO2", "note": "Some of its molecules are on no cation, and its levels depend on how those are turned, so they aren't compared.", "r²SCAN+rVV10": -10.898, "r²SCAN": -9.634, "PBEsol": -9.652, "LDA": -12.945, "one-shot HSE06": -8.146}, {"member": "Hf0.5Zr0.5O2", "note": "Some of its molecules are on no cation, and its levels depend on how those are turned, so they aren't compared.", "r²SCAN+rVV10": -11.158, "r²SCAN": -9.872, "PBEsol": -9.908, "LDA": -13.201, "one-shot HSE06": -8.308}], "agreement": {"margin": 0.03, "all methods": {"on_each_member's_sign": {"agree": 3, "disagree": 0}, "on_each_pair's_order": {"agree": 3, "disagree": 0}}, "r²SCAN against r²SCAN+rVV10": {"on_each_member's_sign": {"agree": 3, "disagree": 0}, "on_each_pair's_order": {"agree": 3, "disagree": 0}, "mean_difference": 1.27, "mean_absolute_difference_as_percent_of_the_mean_size": 11.3, "mean_absolute_difference_in_changes_between_members_as_percent_of_their_mean_size": 4.6}, "PBEsol against r²SCAN+rVV10": {"on_each_member's_sign": {"agree": 3, "disagree": 0}, "on_each_pair's_order": {"agree": 3, "disagree": 0}, "mean_difference": 1.25, "mean_absolute_difference_as_percent_of_the_mean_size": 11.1, "mean_absolute_difference_in_changes_between_members_as_percent_of_their_mean_size": 1.4}, "LDA against r²SCAN+rVV10": {"on_each_member's_sign": {"agree": 3, "disagree": 0}, "on_each_pair's_order": {"agree": 3, "disagree": 0}, "mean_difference": -2.03, "mean_absolute_difference_as_percent_of_the_mean_size": 18.1, "mean_absolute_difference_in_changes_between_members_as_percent_of_their_mean_size": 7.1}, "one-shot HSE06 against r²SCAN+rVV10": {"on_each_member's_sign": {"agree": 3, "disagree": 0}, "on_each_pair's_order": {"agree": 3, "disagree": 0}, "mean_difference": 2.8, "mean_absolute_difference_as_percent_of_the_mean_size": 25.0, "mean_absolute_difference_in_changes_between_members_as_percent_of_their_mean_size": 15.4}}}, {"quantity": "the mean surface stress, in N/m", "methods_and_checks": ["Single points, in VASP unless another code is named, on r²SCAN+rVV10 structures that the learned potential PET-MAD searched, at 0 K with static nuclei. One-shot HSE06 is HSE06's energy and levels on r²SCAN+rVV10's orbitals, without self-consistency. It hasn't been checked against measurements. A search with twice the effort, from another seed, found a lower form, by over 0.02 J/m², in 3 of 34 films with an ending or moved ions that keep their phase. The largest gain was 0.09 J/m², or 8% of their mean surface energy. The records give the forms so found, but a film with no such start may have missed as much."], "members": [{"member": "HfO2", "note": "The first empty level of the film lies so near the vacuum's that it may be a state of the vacuum. Some of its molecules are on no cation, and its levels depend on how those are turned, so they aren't compared.", "r²SCAN+rVV10": 0.77}, {"member": "ZrO2", "note": "Some of its molecules are on no cation, and its levels depend on how those are turned, so they aren't compared.", "r²SCAN+rVV10": 0.92}, {"member": "Hf0.5Zr0.5O2", "note": "Some of its molecules are on no cation, and its levels depend on how those are turned, so they aren't compared.", "r²SCAN+rVV10": 0.95}]}, {"quantity": "the polar shift in the film's middle, as a percentage of the crystal's", "methods_and_checks": ["Single points, in VASP unless another code is named, on r²SCAN+rVV10 structures that the learned potential PET-MAD searched, at 0 K with static nuclei. One-shot HSE06 is HSE06's energy and levels on r²SCAN+rVV10's orbitals, without self-consistency. It hasn't been checked against measurements. A search with twice the effort, from another seed, found a lower form, by over 0.02 J/m², in 3 of 34 films with an ending or moved ions that keep their phase. The largest gain was 0.09 J/m², or 8% of their mean surface energy. The records give the forms so found, but a film with no such start may have missed as much. With hydrogen on the faces, the levels depend on which of several nearly tied arrangements is lowest. In 33 of our first 94 watered films with several forms, those within 0.1 eV of each other differed by over 0.5 eV in the vacuum's step, and by up to 1.9 eV, or 30% of an ionisation energy."], "members": [{"member": "HfO2", "note": "The first empty level of the film lies so near the vacuum's that it may be a state of the vacuum. Some of its molecules are on no cation, and its levels depend on how those are turned, so they aren't compared.", "r²SCAN+rVV10": 102.0}, {"member": "ZrO2", "note": "Some of its molecules are on no cation, and its levels depend on how those are turned, so they aren't compared.", "r²SCAN+rVV10": 104.0}, {"member": "Hf0.5Zr0.5O2", "note": "Some of its molecules are on no cation, and its levels depend on how those are turned, so they aren't compared.", "r²SCAN+rVV10": 105.0}]}]}